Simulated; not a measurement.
{"film": "amorphous In–Ta oxide (In:Ta = 5:1)", "defect": "an oxygen vacancy", "series": "Oxygen vacancies in amorphous In–Ta oxide (In:Ta = 5:1), from site to site", "method": "Plane-wave PAW DFT in our DFT code, at the one k-point (¼, ¼, ¼) and at the film's own fixed lattice. r²SCAN found the structures, with the middle of a smooth cutoff at 330 eV in the searches and then at 540 eV. HSE06, DD-PBE0 and HISS are single points at those structures, at 510 eV. DD-PBE0 has 1/ε∞ = 0.243 of exact exchange, by the film's calculated ε∞, and HISS is a double range-separated hybrid. An even number of electrons was relaxed without spin, and then tested for a lower magnetic state in r²SCAN, but in the hybrids' single points only at saddles with a narrow gap, and where Ta has about a fifth or more of r²SCAN's highest filled level. \"HSE06, relaxed\" is no single point, but has each structure converged again in HSE06. At each charge DFT relaxed starting structures about the site, and for a full shell that stayed there a learned potential proposed more. The lowest form at the site was taken, which needn't be the lowest in the cell. Where hops were searched, it then settled, step by step, into any lower minimum that it reaches with its electrons kept, either over less than 0.2 eV or, if that minimum is no hop away, by a way no higher than its lowest hop. Values are for the settled form unless they say otherwise. No search was made for single electrons on one or two Ta ions, which r²SCAN may not hold. A vacancy lies at that O site of the perfect film which is left over when all O are matched to those by the least movement, so it can move while trapped electrons stay on some of the same metals. An ionised one often settles at another site, and its main level then includes that move. Annealing, which wasn't done, would let an ionised one find lower sites and the glass close up further about it, and so raise its levels. Where no other start held two electrons, some moved metals or an O by 1 to 3 Å to make room for them, and how fast such a form arises is unknown. A hop moves an O or H by over 1.5 Å to another site, or changes what an H is bonded to. It keeps any trapped electrons at every minimum and saddle on its way, and in r²SCAN has a barrier back of at least 0.15 eV. Its barrier is r²SCAN's highest saddle over the start, with no zero-point energy or correction for images. Where it has several, those within 0.1 eV of that one were tested too, and some lower ones, as where its prefactor is large. Its rate adds the waiting time over any of them that lengthens the wait by a quarter or more in some method. An untested one may still be the slowest. A rate is along that one way, and counts no time in any minimum but the start. A hop's end may fall further. A single hop may be undone, so these aren't the activation energies of diffusion. Climbing-image nudged elastic bands (NEBs) ran towards the likeliest neighbouring minima. A saddle was sought at each hump, and any that converged was relaxed down both sides, until saddles, or NEBs with no hump, joined the two ends, or a few rounds had run. The lowest hops found are given, with each sort of end in turn. Rates are from harmonic transition-state theory with quantum modes and no thermal expansion, times Skodje and Truhlar's tunnelling factor for a parabolic barrier. A prefactor is one saddle's rate divided by exp(−barrier/kT), so it includes the zero-point energy, which the barrier leaves out. Every method's rate has r²SCAN's prefactor, in which any other mode within 15 cm⁻¹ of zero counts as 15. The modes are the whole cell's, at the lower cutoff. Structures and charges are r²SCAN's. A metal counts as bonded to O and to H within 2.65 and 2.45 Å for In and 2.6 and 2.3 Å for Ta. A bond to O is broken or made if it passes that by 0.15 Å on both sides. Coordinates are in Å from the O, the vacant site, the H or the middle of two H.", "film's_making": "The film is modelled by 6 cubic and periodic cells of 160 atoms, with no surface and no hydrogen of their own. They're fully oxidised (In at +3, Ta at +5), so no cation dopes them, and they have no carriers. A learned potential cooled each from a melt, at 30 K/ps from 1,900 to 700 K, at no pressure. Its cations began mixed at random, and cells so small can't show whether they would separate. r²SCAN relaxed the cells to zero pressure, though a cube keeps a shear stress, mostly of 1 to 2 GPa, and aged them: it put a vacancy (neutral, and +2) or a proton at each O, or a hydride beside each metal atom, relaxed, undid that and relaxed again, and kept forms that were over 0.04 eV lower with no O–O or metal–metal bond. A wider search can still find lower ones. A sputtered or ALD film isn't made so, and its structure may differ.", "known_errors": "A random sample of defects was repeated, across some tens of amorphous oxides of In or Sn with various other cations. At the same structures, 55 r²SCAN barriers differed in VASP by 0.04 eV (root mean square; 5% of their mean). Against the RPA at the same structures, 227 barriers differed by 14% of their mean in r²SCAN, 8% in HSE06, 7% in DD-PBE0 and 18% in HISS (root mean squares). On average r²SCAN's were 7% lower, and HISS's 7% higher. The following tests are of the same methods in amorphous In–Ga–Zn oxides, and not in this film. At 34 sites r²SCAN's search was repeated with twice the effort and another seed. Of their 50 lowest barriers, 37 stayed within 0.05 eV. The rest moved by a median of 24%, and three several-fold, mostly as the defect began in another form. At the full cutoff and with opposite finite differences, 12 hops' r²SCAN prefactors moved by 0.08 of a decade (root mean square; 20%), but the harmonic approximation itself wasn't tested. Converged again in cells eight times as large, in r²SCAN at the lower cutoff, 61 barriers moved by 0.10 eV (root mean square; 12% of their mean), and most where the defect rearranges the film widely. Nine more had saddles whose filled level lay over r²SCAN's conduction edge or within 0.3 eV of it, and at least four of those ionised. Even with their electrons kept at the defect, the nine fell by 25% on average (17% in HSE06 at those structures), and two by over 75%. ", "lab_check": "Nothing that this method gives for defects in this film has been checked against measurements. Against six measured amorphous oxides with Sn or Mg, HSE06's gaps were on average 31% too narrow, and HISS's and DD-PBE0's 12 and 15% off (root mean squares). What follows is of the same method in oxides of In, Ga and Zn alone. We found no measured barrier or rate that is known to be this defect's, so these values are unchecked. Models of films' anneals and transistors' drift that were built on like calculations have missed their tests against measurements.", "cell": {"atoms": "In50 Ta10 O100", "side_Å": 12.75, "film's_density_g/cm³": 7.25}, "site": "cell 3, site 96 (In2Ta2), an O that was chosen at random, apart from its cell's others", "charges": [{"charge": "+2", "start": {"vacant_O_site_in_the_perfect_film,_which_isn't_the_chosen_one": {"its_metals_(and_how_many_O_each_has)": "Ta at 2.03 Å (6 O), In at 2.12 Å (6 O), In at 2.15 Å (6 O)", "Bader_charge_e": -1.24, "electron's_potential_energy_over_the_mean_at_O_eV": 0.2}}, "search": "13 relaxations at neighbouring places, 8 NEBs and 10 saddles", "hops": [{"hop": "the vacancy moves", "saddles_on_the_way": 2, "film's_change": {"furthest_move": "O by 2.18 Å", "move_over_0.5_Å": "6 O and 1 In", "bonds_broken": "5 In–O and 1 Ta–O", "bonds_made": "1 In–O and 1 Ta–O"}, "saddle": {"its_unstable_mode_moves_most": "O", "moving_O's_metals": "Ta at 1.91 Å (6 O), In at 2.00 Å (6 O)", "atoms_within_3.5_Å_of_the_moving_O_xyz": "O 0.00 0.00 0.00; Ta 1.32 0.67 -1.20; In 0.04 -0.46 1.95; O -0.07 0.06 -2.56; O 2.50 -0.72 -0.57; O 0.04 2.47 -1.09; O 0.11 1.64 2.16; O -1.30 -2.44 0.70; O 2.28 1.88 -0.03; Ta -0.36 2.95 0.91; O -2.33 -0.26 2.08; O 0.61 -2.75 -1.44; Ta 0.51 -3.23 0.42; O 2.17 0.08 2.55; In -3.24 0.82 0.45; O 0.73 -2.50 2.25; In -1.47 1.78 -2.58", "imaginary_wavenumber_cm⁻¹": 108}, "end": {"metals_about_the_emptied_site": "In2Ta"}, "end_over_the_start_eV": {"r²SCAN": 0.36, "HSE06": 0.18, "DD-PBE0": 0.2, "HISS": -0.06, "HSE06, relaxed": 0.19}, "barrier_eV": {"r²SCAN": 0.85, "HSE06": 0.7, "DD-PBE0": 0.71, "HISS": 0.53, "HSE06, relaxed": 0.72}, "barrier's_range_across_methods": {"eV": 0.32, "percent_of_their_mean": 45}, "zero-point_change_eV": 0.04, "rates": {"100 °C": {"prefactor_THz": 0.51, "log10_of_the_rate_per_second": {"r²SCAN": 0.2, "HSE06": 2.2, "DD-PBE0": 2.1, "HISS": 4.5, "HSE06, relaxed": 2.0}, "range_in_decades": 4.3}, "250 °C": {"prefactor_THz": 0.66, "log10_of_the_rate_per_second": {"r²SCAN": 3.6, "HSE06": 5.1, "DD-PBE0": 4.9, "HISS": 6.7, "HSE06, relaxed": 4.9}, "range_in_decades": 3.0}, "400 °C": {"prefactor_THz": 0.73, "log10_of_the_rate_per_second": {"r²SCAN": 5.5, "HSE06": 6.6, "DD-PBE0": 6.5, "HISS": 7.9, "HSE06, relaxed": 6.5}, "range_in_decades": 2.4}}}, {"hop": "the vacancy moves", "saddles_on_the_way": 3, "at_the_highest": "a rearrangement on the way", "film's_change": {"furthest_move": "O by 2.44 Å", "move_over_0.5_Å": "6 O", "bonds_broken": "6 In–O and 1 Ta–O", "bonds_made": "4 In–O and 1 Ta–O"}, "saddle": {"its_unstable_mode_moves_most": "O", "moving_O's_metals": "In at 2.09 Å (6 O), In at 2.25 Å (6 O), In at 2.50 Å (6 O)", "atoms_within_3.5_Å_of_the_moving_O_xyz": "O 0.00 0.00 0.00; In 0.25 1.88 0.89; In -1.61 -0.66 1.44; In 1.37 -1.77 1.12; In -1.86 0.22 -1.90; O -0.38 0.63 2.59; O -0.84 -2.55 0.94; O -2.87 -0.20 -0.18; O -0.46 -1.33 -2.54; O 1.48 -2.43 -0.99; O 2.48 1.33 1.39; O -2.06 2.25 0.98; In -0.76 -3.02 -1.32; O 0.02 3.35 -0.74", "imaginary_wavenumber_cm⁻¹": 132}, "end": {"metals_about_the_emptied_site": "In3"}, "end_over_the_start_eV": {"r²SCAN": 0.68, "HSE06": 0.52, "DD-PBE0": 0.52, "HISS": 0.36}, "barrier_eV": {"r²SCAN": 1.0, "HSE06": 1.1, "DD-PBE0": 1.09, "HISS": 1.23, "HSE06, relaxed": 1.11}, "barrier's_range_across_methods": {"eV": 0.23, "percent_of_their_mean": 21}, "zero-point_change_eV": -0.02, "other_saddles_that_slow_it": [{"over_r²SCAN's_highest_eV": {"r²SCAN": -0.08, "HSE06": -0.2, "DD-PBE0": -0.19, "HISS": -0.3}, "imaginary_wavenumber_cm⁻¹": 82, "zero-point_change_eV": 0.02, "prefactor_THz": {"100 °C": 0.52, "250 °C": 0.57, "400 °C": 0.59}}], "rates": {"100 °C": {"prefactor_THz": 3.1, "log10_of_the_rate_per_second": {"r²SCAN": -1.1, "HSE06": -2.3, "DD-PBE0": -2.3, "HISS": -4.1, "HSE06, relaxed": -2.5}, "range_in_decades": 3.0}, "250 °C": {"prefactor_THz": 2.9, "log10_of_the_rate_per_second": {"r²SCAN": 2.6, "HSE06": 1.9, "DD-PBE0": 1.9, "HISS": 0.6, "HSE06, relaxed": 1.8}, "range_in_decades": 2.0}, "400 °C": {"prefactor_THz": 2.8, "log10_of_the_rate_per_second": {"r²SCAN": 4.6, "HSE06": 4.2, "DD-PBE0": 4.2, "HISS": 3.2, "HSE06, relaxed": 4.1}, "range_in_decades": 1.4}}, "notes": ["At the end, relaxing in HSE06 led to another structure, with a move of 0.6 Å, so that has no value.", "Its rates count the other saddle given too, while the barrier and the prefactor beside them are those of r²SCAN's highest alone. A height over it is from single points at both saddles, as the search left them, with spin tested only at a narrow gap. Relaxed HSE06 takes HSE06's."]}, {"hop": "the vacancy moves", "saddles_on_the_way": 1, "film's_change": {"furthest_move": "O by 2.52 Å", "move_over_0.5_Å": "6 O and 1 In", "bonds_broken": "6 In–O and 2 Ta–O", "bonds_made": "4 In–O and 1 Ta–O"}, "saddle": {"its_unstable_mode_moves_most": "O", "moving_O's_metals": "In at 2.00 Å (6 O), In at 2.08 Å (5 O), In at 2.38 Å (5 O)", "atoms_within_3.5_Å_of_the_moving_O_xyz": "O 0.00 0.00 0.00; In -0.58 1.18 1.51; In -0.84 -0.22 -1.88; In 1.97 1.28 -0.41; O 1.10 0.58 -2.33; In -0.11 -1.98 1.80; O 2.61 -0.65 -0.11; O -1.95 -0.85 1.78; O -2.47 1.43 0.22; O 0.51 -0.15 2.85; O 1.46 2.11 1.42; O 0.24 -3.06 0.05; O -0.17 -2.06 -2.53; O -2.95 -0.72 -1.33; In 2.32 -1.26 -2.16", "imaginary_wavenumber_cm⁻¹": 84}, "end": {"metals_about_the_emptied_site": "In2Ta"}, "end_over_the_start_eV": {"r²SCAN": 1.21, "HSE06": 1.02, "DD-PBE0": 1.03, "HISS": 0.79, "HSE06, relaxed": 0.92}, "barrier_eV": {"r²SCAN": 1.62, "HSE06": 1.47, "DD-PBE0": 1.49, "HISS": 1.35, "HSE06, relaxed": 1.47}, "barrier's_range_across_methods": {"eV": 0.28, "percent_of_their_mean": 19}, "zero-point_change_eV": 0.06, "rates": {"100 °C": {"prefactor_THz": 0.9, "log10_of_the_rate_per_second": {"r²SCAN": -10.0, "HSE06": -8.0, "DD-PBE0": -8.2, "HISS": -6.3, "HSE06, relaxed": -7.9}, "range_in_decades": 3.7}, "250 °C": {"prefactor_THz": 1.3, "log10_of_the_rate_per_second": {"r²SCAN": -3.5, "HSE06": -2.1, "DD-PBE0": -2.2, "HISS": -0.9, "HSE06, relaxed": -2.1}, "range_in_decades": 2.7}, "400 °C": {"prefactor_THz": 1.5, "log10_of_the_rate_per_second": {"r²SCAN": 0.0, "HSE06": 1.1, "DD-PBE0": 1.0, "HISS": 2.1, "HSE06, relaxed": 1.2}, "range_in_decades": 2.1}}}]}, {"charge": "0", "start": {"vacant_O_site_in_the_perfect_film": {"its_metals_(and_how_many_O_each_has)": "Ta at 1.98 Å (6 O), In at 2.05 Å (7 O), Ta at 2.32 Å (6 O), In at 2.40 Å (6 O)", "Bader_charge_e": -1.3, "electron's_potential_energy_over_the_mean_at_O_eV": -0.11}, "trapped_electrons": {"of_the_highest_filled_level": "In with 4 O has 26% (and gains 0.84 e), In with 5 O has 9% (and gains 0.25 e)", "closest_of_those_metals": "In–In at 2.86 Å, against 3.35 in the perfect film"}}, "search": "14 relaxations at neighbouring places, 9 NEBs and 10 saddles", "ionising": "It can give electrons to the conduction band. In r²SCAN the lowest such way found has its top 0.07 eV over the start. That is only an upper bound, and has no rate, since the band lies well over its true edge at this k-point.", "hops": "None with a converged saddle and its electrons trapped all the way was found within about 3.5 eV, which doesn't show that there is none.", "notes": ["The search went on past any minimum in which its electrons stayed on the same two metals, or in the same lone pair of a Sn, Sb or Ge, and counted that as its own site."]}], "note_on_the_runs": "A run of rough relaxations has up to four, with the time of all and the steps of the longest.", "run_times": ["rough r²SCAN relaxations of a search, in our DFT code, 8 runs (159 atoms): 287 to 1,528 s each on 4 vCPUs (AMD EPYC, Intel Xeon).", "rough r²SCAN bands, with their saddles and descents, in our DFT code, 17 runs (159 atoms): 598 to 2,613 s each on 4 vCPUs (AMD EPYC, AMD EPYC 9755, Intel Xeon).", "r²SCAN saddle search and single point, in our DFT code, 4 runs (159 atoms): 348 to 601 s each on 8 vCPUs (AMD EPYC).", "single points in HSE06, DD-PBE0, HISS, with the search for lower states, in our DFT code, 6 runs (159 atoms): 43 to 66 s each on one H100.", "HSE06 saddle search and single point, in our DFT code, 3 runs (159 atoms): 30 to 43 s each on one H100.", "r²SCAN relaxation and single point, in our DFT code, 3 runs (159 atoms): 312 to 408 s each on 8 vCPUs (AMD EPYC, Intel Xeon).", "HSE06 relaxation and single point, in our DFT code, 3 runs (159 atoms): 23 to 29 s each on one H100.", "the whole cell's rough r²SCAN force constants, by finite differences, in our DFT code, 5 runs (159 atoms): 171 to 208 s each on one H100.", "single points in r²SCAN, HSE06, DD-PBE0, HISS, with the search for lower states, in our DFT code, 2 runs (159 atoms): 47 to 64 s each on one H100."]}